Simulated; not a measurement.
{"material": "P6/mmm LaCu₂(0001) on P2₁/c Bi₂O₃(010)", "family": "metals on semiconductors and insulators", "design": {"substrate": "Bi2O3", "film": "LaCu2", "fit": 1}, "method": "One abrupt interface between two stoichiometric slabs in vacuum, at 0 K, with the film strained to the substrate. Indices are on the axes of each space group's standard setting. Each crystal was relaxed beforehand in r²SCAN+rVV10 in VASP. The learned potential PET-MAD ranked its faces and endings, and with D3 chose the arrangement, and but for magnetic metals and some other magnets set the film's thinning and inner displacements and each slab's far face, which DFT holds as they are. r²SCAN+rVV10 in our DFT code (PAW, 480 eV, dipole correction) relaxed up to 6 Å on each side of the interface, and the same atoms of each slab alone, for up to three pairs of endings. The values are those of the pair with the highest work of separation less the cost of its two cuts, which is the potential's. Band edges are those of the unstrained bulk crystals in HSE06, plus any spin–orbit shift, lined up by the atoms' potentials in each slab's middle, and followed to the interface along any field there. The spin–orbit shifts of Bi₂O₃ are HSE06's own, on that build. They're how far the whole zone's edges move, against the mean potential, when the coupling is turned on.", "check_against_measurements": {"summary": "The barriers were compared with published measurements on 249 pairs, whatever face was measured and with a pair's two barriers related by its measured gap, and were 0.45 eV off for electrons and 0.53 for holes (root mean square), with the largest misses on wide gaps. Their differences between two substrates under one metal beat predicting none, though for electrons only narrowly without the gaps of over 5 eV, but those between two metals on one substrate didn't: they were 0.44 eV off against 0.38, though 70% of those measured at 0.2 eV or more had the right sign. The works were compared with those of 62 pairs, mostly from liquid drops on ceramics or glass and then raised by 28% (the median by which the solid metals' calculated surface energies exceed their liquids' measured surface tensions), and were 0.76 J/m² too high on average, most of all on nitrides, SiC and diamond, and their differences were worse than predicting none (1.04 against 0.54 J/m²). The dipole is unchecked. Where two metals' barriers were calculated to differ by 0.65 eV or more, the measured difference was typically a third of that, so a ranking of metals is the calculation's, and may not hold in real contacts. The 25 electron barriers that were calculated at 0.6 eV or less, with 1.5 eV or more for holes, were 0.5 eV too low on average. About a fifth of the library was added after this comparison: most of its magnets, ordered alloys and semimetals, every crystal of over 24 atoms, and those with Pr, Nd or a noble gas. Eleven electron barriers with those metals, seven of them Cr's, were then 0.77 eV off, or 0.43 without Cr on BN, which was 2.2 eV too low. Three more were stopped unfinished.", "properties": {"electron barrier": {"bar": "missed, with an error in a change of substrate of 0.63 eV, against a bar of 0.40 and 1.31 for predicting no change", "least_change_taken_as_resolved": "0.65 eV"}, "hole barrier": {"bar": "missed, with an error in a change of substrate of 0.80 eV, against a bar of 0.40 and 1.71 for predicting no change", "least_change_taken_as_resolved": "0.8 eV"}}, "failed": {"a barrier's change between two metals on one substrate": "an error of 0.44 eV, against a bar of 0.40 and 0.38 for predicting no change", "work of separation": "an error in a change of 1.04 J/m², against a bar of 0.45 and 0.54 for predicting no change"}}, "known_limit": "Against measurements of liquid metals on crystals with a gap, this method's works of separation did worse than predicting no change. They are those of ideal, clean faces, and can be many times the measured ones, above all on diamond, SiC and nitrides.", "warnings": ["Nothing tests how far the two crystals would react in time, or whether this interface could be grown. Other faces, endings or oxygen contents can give very different values."], "caution": "Some of these results are doubtful; see the notes after them.", "substrate": {"formula": "Bi2O3", "space_group": "P2_1/c", "lattice_lengths_A": [5.869, 8.058, 7.445], "face": "(010)", "cells_in_the_ending": 1, "outer_planes_before_relaxing": "BiO, BiO₂ at 1.3 Å, BiO₂ at 2.0 Å", "on_the_relaxed_bare_face": "each element's outermost atom lies at a depth of 0.0 Å for O and 0.1 Å for Bi", "hse06_gap_eV": 2.94, "r2scan_rvv10_gap_without_spin_orbit_coupling_eV": 2.6, "spin_orbit_coupling_included": true, "bare_ionisation_energy_eV": 5.73, "bare_electron_affinity_eV": 2.79}, "film": {"formula": "LaCu2", "space_group": "P6/mmm", "lattice_lengths_A": [4.283, 4.283, 3.848], "face": "(0001)", "cells_in_the_ending": 1, "outer_planes_before_relaxing": "La, Cu₂ at 1.9 Å", "on_the_relaxed_bare_face": "each element's outermost atom lies at a depth of 0.0 Å for La and 1.6 Å for Cu", "note": "The lattice lengths are the unstrained crystal's, and the bare levels the strained film's.", "bare_work_function_eV": 2.73}, "fit": "5 cells of LaCu₂(0001) on 2 of Bi₂O₃(010), with [1-100] along [001], in 80.6 Å² and 145 atoms; the film is strained by +4.6% and −3.0% in the plane and −0.7% along its normal", "values": {"electron_barrier_eV": 0.44, "hole_barrier_eV": 2.5, "work_of_separation_J_per_m2": 2.27, "shortest_distance_across_A": 2.26, "interface_dipole_eV": -0.5}, "standard_errors": {}, "definitions": {"electron_barrier_eV": "The substrate's conduction edge less the Fermi level.", "hole_barrier_eV": "The Fermi level less the substrate's valence edge.", "work_of_separation_J_per_m2": "The energy to part the interface into two relaxed slabs, with the film still strained.", "shortest_distance_across_A": "The shortest distance between an atom of the substrate and one of the film.", "interface_dipole_eV": "How far joining raises the film's levels against the substrate's, from where a common vacuum level puts them."}, "search": ["the learned potential PET-MAD, with D3's dispersion, relaxed 32 placings of 2 pairs of endings, and has a work of separation of 2.60 J/m² for this one", "Bi₂O₃ ends, before relaxing and in one cell of its face, in BiO, BiO₂ at 1.3 Å, BiO₂ at 2.0 Å", "LaCu₂ ends, before relaxing and in one cell of its face, in La, Cu₂ at 1.9 Å"], "other_endings": [], "bonding": "shortest distance across 2.26 Å (La–O, the film's atom first); contacts within 1.17 times their covalent radii and 0.7 Å of both atoms' shortest: La–O 14.9 per nm² at 2.26–2.67 Å, Cu–Bi 6.2 per nm² at 2.73–3.05 Å, La–Bi 1.2 per nm² at 3.07 Å", "structure": {"cell_A": [[2.871, 6.869, 0.0], [-8.868, 6.869, 0.0], [0.0, 0.0, 43.2]], "symbols": "O Bi O Bi O O Bi O Bi O O Bi O Bi O O Bi O Bi O O Bi O Bi O O Bi O Bi O O Bi O Bi O O Bi O Bi O O Bi O Bi O O Bi O Bi O O Bi O Bi O O Bi O Bi O O Bi O Bi O O Bi O Bi O O Bi O Bi O O Bi O Bi O O Bi O Bi O O Bi O Bi O O Bi O Bi O O Bi O Bi O Cu Cu La Cu Cu La Cu Cu La Cu Cu La Cu Cu La Cu Cu La Cu Cu La Cu Cu La Cu Cu La Cu Cu La Cu Cu La Cu Cu La Cu Cu La Cu Cu La Cu Cu La", "substrate_atoms": 100, "positions_from_the_learned_potential_A": [[0.53, 4.81, 6.52], [2.36, 5.8, 6.59], [-2.49, 4.24, 7.58], [0.43, 8.69, 7.72], [-1.5, 6.9, 7.86], [1.58, 6.76, 8.33], [-0.53, 4.85, 8.35], [-0.56, 2.51, 8.47], [-2.48, 7.73, 9.53], [-0.49, 8.89, 9.59], [-2.01, 5.47, 10.54], [-3.91, 4.39, 10.64], [0.96, 6.01, 11.74], [0.82, 8.4, 11.76], [0.05, 3.36, 11.87], [-3.05, 3.51, 12.38], [-0.94, 5.33, 12.5], [-1.09, 7.73, 12.51], [0.92, 2.51, 13.63], [-1.03, 1.42, 13.75], [0.41, 4.86, 14.53], [2.35, 5.94, 14.65], [-2.52, 4.29, 15.77], [-2.38, 1.9, 15.78], [-1.61, 6.95, 15.9], [1.49, 6.79, 16.41], [-0.62, 4.97, 16.52], [-0.47, 2.58, 16.54], [-2.48, 7.8, 17.66], [-0.53, 8.88, 17.77], [-1.97, 5.45, 18.56], [-3.91, 4.36, 18.68], [0.96, 6.01, 19.8], [0.82, 8.4, 19.81], [0.05, 3.36, 19.93], [-3.05, 3.51, 20.44], [-0.93, 5.28, 20.52], [-1.13, 7.76, 20.52], [0.9, 2.42, 21.73], [-1.01, 1.31, 21.88], [0.1, 4.49, 22.7], [2.21, 6.11, 22.96], [-2.91, 4.29, 23.89], [-0.81, 9.19, 24.35], [-1.56, 6.78, 23.77], [1.33, 6.09, 25.01], [-0.88, 4.91, 24.47], [-1.33, 2.22, 25.64], [-2.56, 6.59, 27.61], [-0.73, 9.54, 26.61], [-5.34, 4.81, 6.52], [-3.51, 5.8, 6.59], [-5.48, 11.11, 7.58], [-5.44, 8.69, 7.72], [-7.37, 6.9, 7.86], [-4.29, 6.76, 8.33], [-3.53, 11.72, 8.35], [-3.56, 9.38, 8.47], [-8.35, 7.73, 9.53], [-6.36, 8.89, 9.59], [-5.0, 12.34, 10.54], [-6.91, 11.26, 10.64], [-4.91, 6.01, 11.74], [-5.05, 8.4, 11.76], [-2.95, 10.22, 11.87], [-6.05, 10.38, 12.38], [-6.81, 5.33, 12.5], [-6.96, 7.73, 12.51], [-2.08, 9.38, 13.63], [-4.03, 8.29, 13.75], [-5.46, 4.86, 14.53], [-3.52, 5.94, 14.65], [-5.52, 11.16, 15.77], [-5.38, 8.77, 15.78], [-7.48, 6.95, 15.9], [-4.38, 6.79, 16.41], [-3.62, 11.84, 16.52], [-3.47, 9.44, 16.54], [-8.35, 7.8, 17.66], [-6.4, 8.88, 17.77], [-4.97, 12.32, 18.56], [-6.91, 11.23, 18.68], [-4.91, 6.01, 19.8], [-5.05, 8.4, 19.81], [-2.95, 10.22, 19.93], [-6.05, 10.38, 20.44], [-6.88, 5.42, 20.54], [-6.96, 7.71, 20.46], [-1.97, 9.43, 21.54], [-4.0, 8.43, 21.96], [-5.51, 4.93, 22.66], [-3.5, 6.09, 22.69], [-5.49, 11.32, 24.26], [-4.86, 9.05, 23.97], [-7.57, 6.96, 23.34], [-4.51, 6.91, 24.42], [-6.41, 5.59, 24.43], [-2.91, 9.68, 24.77], [0.7, 1.82, 26.21], [-5.06, 9.37, 26.5], [-8.78, 6.9, 36.68], [0.47, 6.43, 36.67], [-6.84, 11.47, 34.94], [-8.79, 6.9, 33.03], [0.46, 6.43, 33.03], [-6.63, 11.55, 31.0], [0.03, 0.09, 28.7], [0.42, 6.06, 29.25], [-6.27, 11.34, 26.53], [-0.54, 4.15, 36.68], [-3.03, 3.69, 36.67], [-1.47, 1.86, 34.94], [-0.55, 4.15, 33.03], [-3.04, 3.68, 33.03], [-1.41, 1.48, 31.12], [-0.4, 3.94, 30.29], [-3.11, 3.48, 30.15], [0.45, 7.35, 26.7], [-4.66, 5.53, 36.68], [-4.28, 11.93, 36.67], [-2.72, 10.1, 34.94], [-4.67, 5.52, 33.03], [-4.29, 11.92, 33.03], [-2.86, 10.17, 31.22], [-4.54, 5.37, 29.38], [-4.23, 12.02, 29.06], [-2.86, 9.85, 27.28], [-1.17, 8.28, 36.68], [-3.65, 7.81, 36.67], [-2.1, 5.98, 34.94], [-1.17, 8.27, 33.03], [-3.66, 7.8, 33.03], [-2.12, 6.04, 31.21], [-1.09, 8.17, 29.44], [-3.76, 7.87, 29.68], [-1.67, 3.64, 27.64], [-5.29, 9.65, 36.68], [-7.77, 9.18, 36.67], [-6.22, 7.35, 34.94], [-5.29, 9.64, 33.03], [-7.78, 9.17, 33.03], [-6.33, 7.41, 31.15], [-5.32, 9.71, 29.3], [-7.8, 9.29, 28.98], [-5.68, 7.3, 27.42]], "relaxed_positions_A": [[0.53, 4.81, 6.52], [2.36, 5.8, 6.59], [-2.49, 4.24, 7.58], [0.43, 8.69, 7.72], [-1.5, 6.9, 7.86], [1.58, 6.76, 8.33], [-0.53, 4.85, 8.35], [-0.56, 2.51, 8.47], [-2.48, 7.73, 9.53], [-0.49, 8.89, 9.59], [-2.01, 5.47, 10.54], [-3.91, 4.39, 10.64], [0.96, 6.01, 11.74], [0.82, 8.4, 11.76], [0.05, 3.36, 11.87], [-3.05, 3.51, 12.38], [-0.94, 5.33, 12.5], [-1.09, 7.73, 12.51], [0.92, 2.51, 13.63], [-1.03, 1.42, 13.75], [0.41, 4.86, 14.53], [2.35, 5.94, 14.65], [-2.52, 4.29, 15.77], [-2.38, 1.9, 15.78], [-1.61, 6.95, 15.9], [1.49, 6.79, 16.41], [-0.62, 4.97, 16.52], [-0.47, 2.58, 16.54], [-2.48, 7.8, 17.66], [-0.53, 8.88, 17.77], [-1.97, 5.45, 18.56], [-3.91, 4.36, 18.68], [0.96, 6.01, 19.8], [0.82, 8.4, 19.81], [0.05, 3.36, 19.93], [-3.05, 3.51, 20.44], [-0.92, 5.26, 20.55], [-1.13, 7.76, 20.48], [0.88, 2.38, 21.75], [-1.06, 1.35, 21.84], [0.09, 4.45, 22.69], [2.14, 6.06, 22.96], [-2.97, 4.27, 23.88], [-0.73, 9.17, 24.39], [-1.62, 6.73, 23.65], [1.22, 6.13, 24.96], [-0.91, 4.91, 24.48], [-1.29, 2.25, 25.58], [-2.5, 6.56, 27.51], [-0.69, 9.54, 26.61], [-5.34, 4.81, 6.52], [-3.51, 5.8, 6.59], [-5.48, 11.11, 7.58], [-5.44, 8.69, 7.72], [-7.37, 6.9, 7.86], [-4.29, 6.76, 8.33], [-3.53, 11.72, 8.35], [-3.56, 9.38, 8.47], [-8.35, 7.73, 9.53], [-6.36, 8.89, 9.59], [-5.0, 12.34, 10.54], [-6.91, 11.26, 10.64], [-4.91, 6.01, 11.74], [-5.05, 8.4, 11.76], [-2.95, 10.22, 11.87], [-6.05, 10.38, 12.38], [-6.81, 5.33, 12.5], [-6.96, 7.73, 12.51], [-2.08, 9.38, 13.63], [-4.03, 8.29, 13.75], [-5.46, 4.86, 14.53], [-3.52, 5.94, 14.65], [-5.52, 11.16, 15.77], [-5.38, 8.77, 15.78], [-7.48, 6.95, 15.9], [-4.38, 6.79, 16.41], [-3.62, 11.84, 16.52], [-3.47, 9.44, 16.54], [-8.35, 7.8, 17.66], [-6.4, 8.88, 17.77], [-4.97, 12.32, 18.56], [-6.91, 11.23, 18.68], [-4.91, 6.01, 19.8], [-5.05, 8.4, 19.81], [-2.95, 10.22, 19.93], [-6.05, 10.38, 20.44], [-6.87, 5.41, 20.56], [-6.97, 7.72, 20.42], [-1.99, 9.41, 21.56], [-4.0, 8.38, 21.91], [-5.58, 4.93, 22.62], [-3.53, 6.09, 22.66], [-5.56, 11.38, 24.28], [-4.81, 9.09, 24.04], [-7.65, 6.97, 23.26], [-4.52, 6.93, 24.4], [-6.46, 5.63, 24.39], [-2.84, 9.7, 24.76], [0.74, 1.77, 26.14], [-5.02, 9.36, 26.4], [-8.82, 6.91, 36.74], [0.43, 6.44, 36.73], [-6.88, 11.48, 35.0], [-8.82, 6.91, 33.09], [0.42, 6.44, 33.09], [-6.62, 11.59, 30.99], [0.17, 0.13, 28.65], [0.38, 5.95, 29.23], [-6.3, 11.35, 26.57], [-0.58, 4.16, 36.74], [-3.06, 3.7, 36.73], [-1.51, 1.87, 35.0], [-0.58, 4.16, 33.09], [-3.07, 3.69, 33.09], [-1.37, 1.4, 31.09], [-0.39, 3.89, 30.39], [-3.1, 3.45, 30.18], [0.55, 7.38, 26.75], [-4.7, 5.54, 36.74], [-4.31, 11.94, 36.73], [-2.76, 10.11, 35.0], [-4.7, 5.53, 33.09], [-4.32, 11.93, 33.09], [-2.88, 10.23, 31.26], [-4.48, 5.37, 29.36], [-4.2, 12.03, 29.02], [-2.83, 9.88, 27.28], [-1.2, 8.29, 36.74], [-3.69, 7.82, 36.73], [-2.13, 5.99, 35.0], [-1.21, 8.28, 33.09], [-3.7, 7.81, 33.09], [-2.13, 6.05, 31.25], [-1.1, 8.14, 29.44], [-3.7, 7.87, 29.58], [-1.65, 3.62, 27.69], [-5.32, 9.66, 36.74], [-7.81, 9.19, 36.73], [-6.25, 7.36, 35.0], [-5.33, 9.65, 33.09], [-7.82, 9.18, 33.09], [-6.26, 7.45, 31.14], [-5.28, 9.7, 29.25], [-7.78, 9.34, 28.94], [-5.62, 7.26, 27.37]], "largest_force_eV_per_A": 0.06}, "notes_on_the_results": {"warnings": ["The joined cell has rearranged, moving an atom of Bi in Bi₂O₃ by 2.2 Å and an atom of La in LaCu₂ by 2.4 Å, and another search could end elsewhere.", "The crystals have begun to react or mix, and the values include that. These atoms have lost at least half of their shortest bonds to their own crystal, and are bonded to the other: 2 Bi of Bi₂O₃ (from O to Cu), 2 O of Bi₂O₃ (from Bi to La) and 1 La of LaCu₂ (from Cu to O).", "In the joined cell, through much of the slab of LaCu₂, some distances between neighbours have changed by about 0.4 Å beyond any strain, so it may no longer have the structure that is named.", "The comparison with measurements had no search of the whole zone, and took every spin–orbit shift from r²SCAN, so it doesn't test how the edges of Bi₂O₃ are found here."]}, "run_times": ["structure search with the learned potential PET-MAD and D3 (145 atoms): 692 s on 16 vCPUs (AMD EPYC).", "r²SCAN+rVV10 potentials and edges of a bulk crystal in our DFT code (20 atoms): 8 s on 16 vCPUs (AMD EPYC).", "HSE06 band edges of a bulk crystal in our DFT code (20 atoms): 19 s on 60 vCPUs (Intel Xeon).", "r²SCAN+rVV10 relaxation of a slab in our DFT code, 2 runs (100 to 145 atoms): 60 to 896 s each on 16 vCPUs (AMD EPYC).", "r²SCAN+rVV10 single point of a slab in our DFT code (145 atoms): 370 s on 60 vCPUs (AMD EPYC).", "r²SCAN+rVV10 single point of a slab in our DFT code (100 atoms): 135 s on 16 vCPUs (AMD EPYC).", "r²SCAN+rVV10 relaxation of a slab in our DFT code (45 atoms): 80 s on 16 vCPUs (AMD EPYC).", "r²SCAN+rVV10 single point of a slab in our DFT code (45 atoms): 358 s on 16 vCPUs (Intel Xeon).", "HSE06 band edges of Bi₂O₃, at listed points and over the zone, in our DFT code (20 atoms): 18 s on 16 vCPUs (AMD EPYC).", "HSE06 band edges of Bi₂O₃ over the zone, without and with spin–orbit coupling, each started from r²SCAN, in our DFT code (20 atoms): 169 s on 16 vCPUs (Intel Xeon)."]}